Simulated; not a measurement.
{"reaction": "RuCl4 + CH3OH → RuH(CH3O)Cl4", "what": "Oxidative addition in the gas: the metal inserts into the O–H bond of CH3OH.", "about": "One reaction of two uncharged molecules in the gas. The first is a precursor for atomic layer or chemical vapour deposition, a fragment of one or the product of its earlier exchanges, and the other a co-reactant, etchant, by-product or radical that it may meet. Such reactions run where doses overlap, and are only analogues of those on a surface. The reaction was listed by rule, so the same pair may react faster in another way, and its molecules may never have been made. Each is taken as a monomer, though some, such as BH3 and many of Al's, dimerise. Formulas show which atoms are joined, and no multiple bonds.", "method": {"program": "PySCF 2.15.1, in Gaussian basis sets with density fitting. Elements beyond Kr have scalar-relativistic core potentials, and lighter ones no relativity.", "search": "The learned potential OrbMol-v2 searched each molecule's shapes, conformers and spins. It sought the path from random guesses with the bonds half made, and by drawing the free molecules together, and followed each saddle down on both sides. Isomers of one complex are taken to interconvert freely.", "structures": "The lowest few forms of each molecule and the lowest path's saddles were relaxed in ωB97X-D3(BJ), in def2-TZVP with def2-SVP on C and H. So were that path's intermediates, and the reactants' complex and the deepest one where the potential binds them by over 34 kJ/mol, in one whole spin. That functional also gave the harmonic vibrations (by finite differences), the dipoles, the Mayer bond orders and the Hirshfeld charges, whose free atoms are spherical, spin-restricted Hartree–Fock ones."}, "no_result": "No minimum was found in which RuH(CH3O)Cl4 stays as it's written. In ωB97X-D3(BJ) the lowest of its 2 starts relaxed to a form in which a new Cl–H bond has formed and a ligand has left the Ru. So no path was sought.", "run_times": ["search over shapes, conformers and spins, with the learned potential OrbMol-v2, 3 runs (5 to 11 atoms): 12 to 74 s each on 4 vCPUs (AMD EPYC).", "ωB97X-D3(BJ) relaxations and vibrations, and single points in four functionals, in PySCF (5 atoms): 3,400 s on 16 vCPUs (AMD EPYC).", "ωB97X-D3(BJ) relaxations and vibrations, and single points in four functionals, in PySCF (6 atoms): 31 s on 4 vCPUs (AMD EPYC).", "ωB97X-D3(BJ) relaxations and vibrations, and single points in four functionals, in PySCF (11 atoms): 1,209 s on 8 vCPUs (Intel Xeon)."]}